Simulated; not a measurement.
{"title": "Diffusion of Cd through hexagonal MoC, as an interstitial", "series": ["Cd in conducting carbides, between the sites", "Guests in hexagonal MoC, between the sites"], "method": "Plane-wave PAW DFT in our DFT code, in a neutral periodic cell of the ideal crystal, of fixed size, at 0 K, with no zero-point energy or spin–orbit coupling. The learned potential PET-OMat-S 1.0 proposed starting structures, and gives none of the values. r²SCAN relaxed them with quicker settings: a 2×2×2 k-mesh, a smearing of 0.2 eV, coarser grids, larger cores for a host's late metals, and plane waves that fade out around 390 eV. r²SCAN's energies are single points at those structures, on a 6×6×6 mesh (interpolated from a coarser one) with that cutoff at 450 eV and a search for lower electronic and magnetic states, and are extrapolated from a smearing of 0.1 eV to none. PBEsol, RPBE and optB86b-vdW gave single points on the coarse mesh, with spin only where r²SCAN has moments and with those structures stretched to each one's own lattice, and take r²SCAN's correction for the mesh.", "search": "The potential found 23 forms and tried 141 paths between them. r²SCAN then made 37 relaxations, screened the saddles that could matter by single points, and made 29 climbing-image elastic bands, from bent starts. No saddle's vibrations were calculated. The search lets the guest push out a host atom that stays near, but adds no other defect to the ideal crystal. This is diffusion through the perfect lattice, while in a real film grain boundaries are often much faster.", "definitions": "The migration barrier is the highest saddle of the lowest path found on which the guest can travel without end, over the defect's lowest form. The highest saddle over the guest's own element is the solution energy plus the barrier. The guest comes from hexagonal close-packed Cd. The host's formation energy takes its carbon from diamond. A relaxation volume is by how much the defect would swell the crystal at a fixed shape (which the bulk modulus also assumes), and directions are on the conventional cell's three axes.", "known_errors": "Interstitials' barriers in compounds haven't been checked against measurements. In tests, a final mesh 1.6 times as dense moved 9 barriers by 0.01 eV on average (0.4% of their size, and 0.03 eV at most), and 21 vacancies' formation energies by 0.03 eV on average (1.4% of their size, and 0.13 eV at most). Cells of twice the size moved 14 barriers by 0.09 eV on average (3.0% of their size, and 0.39 eV at most), and 12 vacancies' formation energies by 0.07 eV on average (2.3% of their size, and 0.29 eV at most). VASP in our DFT code's place moved 7 barriers by 0.01 eV on average (0.3% of their size, and 0.02 eV at most), and 4 vacancies' formation energies by 0.01 eV on average (0.3% of their size, and 0.02 eV at most). The search can miss a lower path or form. Of 53 routes that a test searched again, twice as hard and with other potentials, 4 ended with a saddle or a resting form over 0.1 eV lower, and 2 with one that much higher, by up to 23% of the barrier. ", "host": {"name": "hexagonal MoC", "structure": "WC type", "space_group": "P-6m2 (187)", "r²SCAN lattice constants, Å": [2.912, 2.912, 2.817], "r²SCAN bulk modulus, GPa": 365, "supercell": "128 sites, at least 11.27 Å from their images", "formation energy, eV per atom": {"r²SCAN": -0.21, "PBEsol": -0.23, "RPBE": -0.18, "optB86b-vdW": -0.23}, "r²SCAN mean Bader charges, e": {"Mo": 1.34, "C": -1.34}, "r²SCAN chemical potentials, in eV from the pure elements'": {"Mo-rich": {"Mo": 0.0, "C": -0.43}, "C-rich": {"Mo": -0.43, "C": 0.0}}}, "values": {"migration barrier, eV": {"r²SCAN": 1.77, "PBEsol": 1.87, "RPBE": 1.7, "optB86b-vdW": 1.78}, "solution energy, eV": {"r²SCAN": 12.3, "PBEsol": 11.9, "RPBE": 12.02, "optB86b-vdW": 11.92}, "highest saddle over the guest's own element, eV": {"r²SCAN": 14.07, "PBEsol": 13.76, "RPBE": 13.72, "optB86b-vdW": 13.69}, "directions": "That barrier is for travel within the (0 0 1) plane or any equivalent.", "migration barrier in all three dimensions (an upper bound), eV": {"r²SCAN": 3.44, "PBEsol": 3.91, "RPBE": 3.45, "optB86b-vdW": 3.65}, "with the guest never resting on a host atom's site": {"lowest such form over the lowest of all, eV": {"r²SCAN": 1.48, "PBEsol": 1.76, "RPBE": 1.58, "optB86b-vdW": 1.61}, "migration barrier from that form, eV": {"r²SCAN": 3.13, "PBEsol": 3.41, "RPBE": 3.09, "optB86b-vdW": 3.24}}, "agreement": "r²SCAN, PBEsol, RPBE and optB86b-vdW put the migration barrier from 1.70 to 1.87 eV, a spread of 10% of r²SCAN's value."}, "rates": {"about": "Each is log₁₀ of a rate in s⁻¹, as ν exp(−E/kT) with that functional's energy. ν is 5.1 THz, the frequency in a sine-shaped well of the limiting hop's r²SCAN height, length and mass. That leaves out the entropy and the number of equivalent hops, which can add two or more decades, and an error of 0.1 eV is 0.75 decades at 400 °C.", "one interstitial's passages over the highest saddle": {"100 °C": {"r²SCAN": -11.3, "PBEsol": -12.5, "RPBE": -10.2, "optB86b-vdW": -11.3}, "400 °C": {"r²SCAN": -0.6, "PBEsol": -1.3, "RPBE": -0.0, "optB86b-vdW": -0.6}, "800 °C": {"r²SCAN": 4.4, "PBEsol": 3.9, "RPBE": 4.7, "optB86b-vdW": 4.4}}}, "the lowest form, in r²SCAN": {"form": "The guest is on a site of C, 0.2 Å from its centre. An atom of C (2.1 Å from the guest) lies off the sites, 1.55 Å from an atom of C.", "guest's nearest atoms' distances, Å": {"C": [2.07], "Mo": [2.34, 2.34, 2.47, 2.47, 2.47, 2.47]}, "guest's Bader charge, e": -0.02, "guest's Bader volume, Å³": 12.4, "guest's moment, μB": 0.0, "relaxation volume, Å³": 21.4, "atoms around the guest (x y z from it, Å)": "C 1.79 -1.04 0.00; Mo -1.51 0.87 1.56; Mo -1.51 0.87 -1.56; Mo 1.75 0.82 -1.54; Mo 1.75 0.82 1.54; Mo 0.17 -1.92 1.54; Mo 0.17 -1.92 -1.54; C -1.35 2.46 0.00; C -2.81 -0.06 0.00; C 0.15 -0.09 2.83; C 0.15 -0.09 -2.83; C -1.27 -2.63 0.00; C 1.64 2.42 0.00; C 3.08 -0.16 0.00; C 1.68 -2.59 0.00"}, "the highest saddle, in r²SCAN": {"on a hop in which": "an atom of C moves 1.75 Å and the guest moves 1.59 Å", "guest's nearest atoms' distances, Å": {"C": [2.09, 2.1, 2.18], "Mo": [2.34, 2.34, 2.41, 2.41, 2.64, 2.64]}, "guest's Bader charge, e": 0.1, "guest's Bader volume, Å³": 12.0, "guest's moment, μB": 0.0, "relaxation volume, Å³": 23.5, "atoms around the guest (x y z from it, Å)": "C -2.09 -0.12 0.00; C 2.00 0.63 0.00; C 0.36 -2.15 0.00; Mo 0.54 1.62 -1.59; Mo 0.54 1.62 1.59; Mo -1.25 -1.37 1.54; Mo -1.25 -1.37 -1.54; Mo 1.87 -1.18 -1.44; Mo 1.87 -1.18 1.44; C -1.08 0.54 2.82; C -1.08 0.54 -2.82; C 0.40 3.12 0.00; Mo -2.58 1.36 1.43; Mo -2.58 1.36 -1.43; C -2.65 -2.10 0.00; C 1.87 0.55 -2.86; C 1.87 0.55 2.86"}, "path": {"about": "Energies here are r²SCAN's with the quicker settings, over form A, which is the lowest with the final ones. These hops can be repeated without end, and each round advances the guest by 2.52 Å along [1 2 0] on average.", "forms": {"A": {"energy, eV": 0.0, "form": "The guest is on a site of C, 0.2 Å from its centre. An atom of C (2.1 Å from the guest) lies off the sites, 1.55 Å from an atom of C."}, "B": {"energy, eV": 1.47, "form": "The guest lies off the sites, 1.68 Å from the nearest."}}, "hops": [{"from": "A", "to": "B", "in which": "an atom of C moves 1.75 Å and the guest moves 1.59 Å", "top, eV": 1.75}, {"from": "B", "to": "A", "in which": "an atom of C moves 1.75 Å and the guest moves 1.59 Å", "top, eV": 1.75}]}, "run_times": ["r²SCAN relaxation of the perfect supercell, in our DFT code (128 atoms): 54 s on 16 vCPUs (AMD EPYC).", "r²SCAN single points at the full cutoff, on the fine mesh with a search for lower electronic states, and on the coarse mesh, in our DFT code (128 atoms): 450 s on 16 vCPUs (AMD EPYC).", "single points in PBEsol, RPBE, optB86b-vdW, in our DFT code (128 atoms): 96 s on 8 vCPUs (AMD EPYC).", "relaxations of a reference crystal or molecule in each functional, in our DFT code, 8 runs (1 to 8 atoms): 5 to 22 s each on 8 vCPUs (AMD EPYC, Intel Xeon 6975P-C, Intel Xeon Platinum 8488C).", "a search for forms and paths with the learned potential PET-OMat-S 1.0, which only proposes structures (129 atoms): 5,492 s on 8 vCPUs (AMD EPYC).", "a stretch of the search for the lowest path, which is many r²SCAN relaxations and elastic bands, in our DFT code (129 atoms): 1,004 s on one H100.", "r²SCAN single points at the full cutoff, on the fine mesh with a search for lower electronic states, and on the coarse mesh, in our DFT code, 5 runs (129 atoms): 28 to 47 s each on one H100.", "single points in PBEsol, RPBE, optB86b-vdW, in our DFT code (129 atoms): 39 s on one H100."]}